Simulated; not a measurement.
{"series": "Thermal ALD from Ru(C6H6)(chd) and HCOOH", "what_changes": "the film or its face", "about": "These values are gathered from the members' own records, and the series may have further members that aren't given here. A pair of members is compared in the methods that have both. The methods disagree on it if two put it in opposite orders, each by more than any stated margin, and it's otherwise too close to tell if one is within that margin. Signs are counted likewise. A percentage is null where the mean size is within the margin. Agreement between methods doesn't show that they're right.", "quantities": [{"quantity": "the lowest temperature at which the film grows, limited or not, in K", "methods_and_checks": ["Our own mean-field simulations of thermal ALD on one face of the film, every 25 °C from 50 to 650 °C, with rate constants from plane-wave DFT: rev-vdW-DF2's structures and vibrations, and each functional's single points. Doses are 10 Pa of the precursor for 2 s and 100 Pa of each co-reactant for 10 s. optB88-vdW is close kin to rev-vdW-DF2, and RPBE has no dispersion, which can give a molecule a false barrier to landing. The model has only the film's own surface and buries free carbon only where a quantity says so, so it can miss the decomposition that ends a real window. It assumes that by-products never return, so that an uphill cycle can run, that a dose of Si or B limits itself, and that just one layer of a compound film can react in a cycle, and mixes freely. It also assumes that H and a co-reactant's own species don't crowd the precursor's, though in DFT's layers they do. Many windows rest on that, so a note gives rev-vdW-DF2's value with shared crowding where it differs. Each cycle has its own list of steps, whose choice can change a carbon-bearing precursor's growth hundreds of times, and decide whether there is any. A full layer can jam, since a step's products need their whole size in it, which can give a false lack of growth. Growth can be very sensitive to those sizes: making one residue 7% smaller cut one cycle's a hundredfold, and giving fragments that differ only in H their own sizes, in place of one, moved some onsets by over 200 K, in several functionals alike. Growth counts as the film's where it's near its composition, the precursor doesn't go on depositing with its residues, and no one foreign solid stays favoured, with over one atom a nm² of its foreign elements on the face, through all the doses (in unlimited growth, the precursor's) of the last cycle, or of most of the last ones where they swing. One usually is after some dose, so a real film may be impure. Growth doesn't count as self-limited where a longer dose of the precursor, or of a co-reactant with Al or Zn, was found to raise the deposit steeply, to several layers. All four functionals put every checked deposition from a halide, a carbonyl or RuO4 too far uphill, by about half of its enthalpy's mean size, so a lack of growth, or etching, may be false even where they agree. This model missed our pass mark against published processes (70% of each outcome right, and temperatures within 50 K, better than guessing their median and 75% in order). So did an earlier version, whose cases guided its changes. It ran at its own doses, on flat faces, and is fitted to no case, but wasn't built blind to any. Growth counted, self-limited or not, at any temperature that the paper tried, unless one foreign solid stayed favoured. The figures are rev-vdW-DF2's. Its new cases are too few for a pass. Of 6 processes that grew the metal, it grew it in 3, but all of those are just old cases with one more dose. In 6 that grew an oxide or a nitride, it grew no metal, but nothing else either. For 7 precursors, its temperatures of decomposition were a mean 219 K from the published ones (42% of the absolute temperature; +162 K with its sign), or 120 K (23%; +40 K) if their carbon can become graphite, against 85 K for guessing their median. Many of the published ones are only upper bounds, and one is disputed. On the old cases, which are no test of the changes, it grew the metal in 19 of the 24 that did (RPBE in 4, and rev-vdW-DF2 in 2 if every adsorbate crowds every other), and wrongly in 3 of the 11 that didn't. It was off by 78 K (16%; +58 K) in 18 lowest reported temperatures of growth, against 47 K for guessing, and by 267 K (50%; +255 K) in 8 of decomposition, or 126 K (24%; +37 K) with graphite, against 86 K. Temperatures outside 50 to 650 °C count as those ends, and without graphite 9 of the 15 precursors didn't decompose below 650 °C. Most of the processes that grew the metal burn the ligands of Ru, Rh or Ir, and none confirms the model's growth from a chloride, or of a silicide or an aluminide. The model also missed our pass mark on published processes for Co, Cu, Ni, Pt, W and four nitrides, with no silicide or aluminide among them. They were listed beforehand, but the model was then changed after runs on closely related cycles, and a few weren't calculated. In rev-vdW-DF2 it grew the metal in 13 of 15 that did (7 if every adsorbate crowds every other, and 4 in RPBE), though two of those were only a Cu precursor's own decomposition. The count stayed at 13 until more of nitrogen's steps were added, which made it 14, but that came after these results had been seen, so the gain is no test. It grew the metal in just 2 of 12 more that had been set aside as poorer tests. It grew a conducting nitride in 2 of 10 that did, and only from 450 °C. Of 28 that gave an oxide, another nitride or nothing, it wrongly grew the conductor in 11 (4 with that crowding), and nothing in 14. With O₂ or O₃ as the only co-reactant, all 12 processes of Co, Cu, Ni and W really gave oxides, but it gave the metal in 7. It was off by a mean 122 K (23% of the absolute temperature; +89 K with its sign) in 11 lowest reported temperatures of growth, most of all on the nitrides, against 79 K for guessing their median. In 11 temperatures of decomposition, many only bounds and none on Cu or Ni, it was off by 264 K (51%; +264 K), or 135 K (26%; +84 K) with graphite, against 66 K. Those figures count as 650 °C the 2 that didn't grow below that, and the 7 that didn't decompose (1 with graphite)."], "members": [{"member": "Ru(0001)", "note": "None up to 923 K in RPBE. With shared crowding, none. The cycles already deposit from 348 K in rev-vdW-DF2 (solid C), 348 K in r²SCAN+rVV10 (solid C) and 598 K in optB88-vdW (solid C), and only the favouring of that solid keeps this from counting. How much of it would form wasn't calculated. At 400 °C rev-vdW-DF2 favours solid C after Ru(C6H6)(chd), by 0.75 eV an atom. The model keeps such atoms on top, for another dose to remove, so a real film may be less pure, or that solid. The precursor's carbon has no sink in the model's main runs, so any that stays shuts the face, and limits the growth by assumption. A lack of deposition by the precursor alone, or a window's upper end, is therefore no sign that it's stable. In the other limit, if its carbon can also become graphite with no barrier, which may be too easy, the precursor alone first goes on depositing at 50 °C in rev-vdW-DF2. Only bare C atoms and chains become graphite, so any other fragments can jam the face, and delay that by over 100 K. Growth counts as self-limited at 125 and 325 to 650 °C in rev-vdW-DF2; 325 to 650 °C in r²SCAN+rVV10, though it's unlimited at a lower temperature. Only thresholds tell the two apart, so it may still rise in step with the dose. ", "rev-vdW-DF2": 673.0, "r²SCAN+rVV10": 698.0, "optB88-vdW": 673.0}, {"member": "Ru(10-11)", "note": "None up to 923 K in RPBE. With shared crowding, 673 K. The cycles already deposit from 573 K in rev-vdW-DF2 (solid C), 423 K in r²SCAN+rVV10 (solid C) and 548 K in optB88-vdW (solid C), and only the favouring of that solid keeps this from counting. How much of it would form wasn't calculated. At 375 °C rev-vdW-DF2 favours solid C after Ru(C6H6)(chd), by 0.52 eV an atom. The model keeps such atoms on top, for another dose to remove, so a real film may be less pure, or that solid. The precursor's carbon has no sink in the model's main runs, so any that stays shuts the face, and limits the growth by assumption. A lack of deposition by the precursor alone, or a window's upper end, is therefore no sign that it's stable. In the other limit, if its carbon can also become graphite with no barrier, which may be too easy, the precursor alone first goes on depositing at 325 °C in rev-vdW-DF2. Only bare C atoms and chains become graphite, so any other fragments can jam the face, and delay that by over 100 K. ", "rev-vdW-DF2": 598.0, "r²SCAN+rVV10": 673.0, "optB88-vdW": 623.0}, {"member": "Ru(10-15)", "note": "With shared crowding, 623 K. The cycles already deposit from 548 K in rev-vdW-DF2 (solid C) and 348 K in r²SCAN+rVV10 (solid C), and only the favouring of that solid keeps this from counting. How much of it would form wasn't calculated. At 300 °C rev-vdW-DF2 favours solid C after Ru(C6H6)(chd), by 0.41 eV an atom. The model keeps such atoms on top, for another dose to remove, so a real film may be less pure, or that solid. At 250 °C in RPBE the deposit rises in step with the precursor's dose, though the precursor alone deposits almost nothing. That run has only the shared steps, and may crowd the precursor's own O, N or Si differently, so either result may be false. In the model all sites are alike, and each fragment and top has the best place that was found, so on this face every site can act as the step's edge, and the terraces have no paths of their own. As the precursor lands, a ligand already lets go of much of its hold on the metal, so its binding includes that, and its first barriers aren't those of the whole molecule. Whether a search finds such a form is partly chance, and can make similar precursors' binding differ by over 2 eV. The precursor's carbon has no sink in the model's main runs, so any that stays shuts the face, and limits the growth by assumption. A lack of deposition by the precursor alone, or a window's upper end, is therefore no sign that it's stable. In the other limit, if its carbon can also become graphite with no barrier, which may be too easy, the precursor alone first goes on depositing at 300 °C in rev-vdW-DF2. Only bare C atoms and chains become graphite, so any other fragments can jam the face, and delay that by over 100 K. Growth counts as self-limited at 475 to 650 °C in rev-vdW-DF2; 500 to 650 °C in r²SCAN+rVV10; 425 to 650 °C in optB88-vdW; 650 °C in RPBE, though it's unlimited at a lower temperature. Only thresholds tell the two apart, so it may still rise in step with the dose. Growth counts as self-limited at 300 °C in RPBE, but may not be saturated, since at up to 100 K less the deposit rises steeply with a longer dose. At 275 °C in rev-vdW-DF2; 275 °C in optB88-vdW the cycles don't settle, but swing, and their mean is given. Such swings need the model's uniform layer, and may not be real.", "rev-vdW-DF2": 573.0, "r²SCAN+rVV10": 598.0, "optB88-vdW": 548.0, "RPBE": 398.0}], "agreement": {"margin": 25.0, "all methods but RPBE": {"on_each_member's_sign": {"agree": 3, "disagree": 0}, "on_each_pair's_order": {"agree": 1, "disagree": 0, "too_close_to_tell": 2}}, "all methods": {"on_each_member's_sign": {"agree": 3, "disagree": 0}, "on_each_pair's_order": {"agree": 1, "disagree": 0, "too_close_to_tell": 2}}, "r²SCAN+rVV10 against rev-vdW-DF2": {"on_each_member's_sign": {"agree": 3, "disagree": 0}, "on_each_pair's_order": {"agree": 1, "disagree": 0, "too_close_to_tell": 2}, "mean_difference": 41.7, "mean_absolute_difference_as_percent_of_the_mean_size": 6.8, "mean_absolute_difference_in_changes_between_members_as_percent_of_their_mean_size": 50.0}, "optB88-vdW against rev-vdW-DF2": {"on_each_member's_sign": {"agree": 3, "disagree": 0}, "on_each_pair's_order": {"agree": 2, "disagree": 0, "too_close_to_tell": 1}, "mean_difference": 0.0, "mean_absolute_difference_as_percent_of_the_mean_size": 2.7, "mean_absolute_difference_in_changes_between_members_as_percent_of_their_mean_size": 50.0}}}, {"quantity": "the lowest temperature at which the precursor by itself goes on depositing its metal, or a carbide, nitride, oxide or phosphide of it, in K", "methods_and_checks": ["Our own mean-field simulations of thermal ALD on one face of the film, every 25 °C from 50 to 650 °C, with rate constants from plane-wave DFT: rev-vdW-DF2's structures and vibrations, and each functional's single points. Doses are 10 Pa of the precursor for 2 s and 100 Pa of each co-reactant for 10 s. optB88-vdW is close kin to rev-vdW-DF2, and RPBE has no dispersion, which can give a molecule a false barrier to landing. The model has only the film's own surface and buries free carbon only where a quantity says so, so it can miss the decomposition that ends a real window. It assumes that by-products never return, so that an uphill cycle can run, that a dose of Si or B limits itself, and that just one layer of a compound film can react in a cycle, and mixes freely. It also assumes that H and a co-reactant's own species don't crowd the precursor's, though in DFT's layers they do. Many windows rest on that, so a note gives rev-vdW-DF2's value with shared crowding where it differs. Each cycle has its own list of steps, whose choice can change a carbon-bearing precursor's growth hundreds of times, and decide whether there is any. A full layer can jam, since a step's products need their whole size in it, which can give a false lack of growth. Growth can be very sensitive to those sizes: making one residue 7% smaller cut one cycle's a hundredfold, and giving fragments that differ only in H their own sizes, in place of one, moved some onsets by over 200 K, in several functionals alike. Growth counts as the film's where it's near its composition, the precursor doesn't go on depositing with its residues, and no one foreign solid stays favoured, with over one atom a nm² of its foreign elements on the face, through all the doses (in unlimited growth, the precursor's) of the last cycle, or of most of the last ones where they swing. One usually is after some dose, so a real film may be impure. Growth doesn't count as self-limited where a longer dose of the precursor, or of a co-reactant with Al or Zn, was found to raise the deposit steeply, to several layers. All four functionals put every checked deposition from a halide, a carbonyl or RuO4 too far uphill, by about half of its enthalpy's mean size, so a lack of growth, or etching, may be false even where they agree. This model missed our pass mark against published processes (70% of each outcome right, and temperatures within 50 K, better than guessing their median and 75% in order). So did an earlier version, whose cases guided its changes. It ran at its own doses, on flat faces, and is fitted to no case, but wasn't built blind to any. Growth counted, self-limited or not, at any temperature that the paper tried, unless one foreign solid stayed favoured. The figures are rev-vdW-DF2's. Its new cases are too few for a pass. Of 6 processes that grew the metal, it grew it in 3, but all of those are just old cases with one more dose. In 6 that grew an oxide or a nitride, it grew no metal, but nothing else either. For 7 precursors, its temperatures of decomposition were a mean 219 K from the published ones (42% of the absolute temperature; +162 K with its sign), or 120 K (23%; +40 K) if their carbon can become graphite, against 85 K for guessing their median. Many of the published ones are only upper bounds, and one is disputed. On the old cases, which are no test of the changes, it grew the metal in 19 of the 24 that did (RPBE in 4, and rev-vdW-DF2 in 2 if every adsorbate crowds every other), and wrongly in 3 of the 11 that didn't. It was off by 78 K (16%; +58 K) in 18 lowest reported temperatures of growth, against 47 K for guessing, and by 267 K (50%; +255 K) in 8 of decomposition, or 126 K (24%; +37 K) with graphite, against 86 K. Temperatures outside 50 to 650 °C count as those ends, and without graphite 9 of the 15 precursors didn't decompose below 650 °C. Most of the processes that grew the metal burn the ligands of Ru, Rh or Ir, and none confirms the model's growth from a chloride, or of a silicide or an aluminide. The model also missed our pass mark on published processes for Co, Cu, Ni, Pt, W and four nitrides, with no silicide or aluminide among them. They were listed beforehand, but the model was then changed after runs on closely related cycles, and a few weren't calculated. In rev-vdW-DF2 it grew the metal in 13 of 15 that did (7 if every adsorbate crowds every other, and 4 in RPBE), though two of those were only a Cu precursor's own decomposition. The count stayed at 13 until more of nitrogen's steps were added, which made it 14, but that came after these results had been seen, so the gain is no test. It grew the metal in just 2 of 12 more that had been set aside as poorer tests. It grew a conducting nitride in 2 of 10 that did, and only from 450 °C. Of 28 that gave an oxide, another nitride or nothing, it wrongly grew the conductor in 11 (4 with that crowding), and nothing in 14. With O₂ or O₃ as the only co-reactant, all 12 processes of Co, Cu, Ni and W really gave oxides, but it gave the metal in 7. It was off by a mean 122 K (23% of the absolute temperature; +89 K with its sign) in 11 lowest reported temperatures of growth, most of all on the nitrides, against 79 K for guessing their median. In 11 temperatures of decomposition, many only bounds and none on Cu or Ni, it was off by 264 K (51%; +264 K), or 135 K (26%; +84 K) with graphite, against 66 K. Those figures count as 650 °C the 2 that didn't grow below that, and the 7 that didn't decompose (1 with graphite)."], "members": [{"member": "Ru(0001)", "note": "No temperature can be given in RPBE. Perhaps lower in rev-vdW-DF2, r²SCAN+rVV10 and optB88-vdW. The precursor's carbon has no sink in the model's main runs, so any that stays shuts the face, and limits the growth by assumption. A lack of deposition by the precursor alone, or a window's upper end, is therefore no sign that it's stable. In the other limit, if its carbon can also become graphite with no barrier, which may be too easy, the precursor alone first goes on depositing at 50 °C in rev-vdW-DF2. Only bare C atoms and chains become graphite, so any other fragments can jam the face, and delay that by over 100 K."}, {"member": "Ru(10-11)", "note": "No temperature can be given in rev-vdW-DF2, optB88-vdW and RPBE. The precursor's carbon has no sink in the model's main runs, so any that stays shuts the face, and limits the growth by assumption. A lack of deposition by the precursor alone, or a window's upper end, is therefore no sign that it's stable. In the other limit, if its carbon can also become graphite with no barrier, which may be too easy, the precursor alone first goes on depositing at 325 °C in rev-vdW-DF2. Only bare C atoms and chains become graphite, so any other fragments can jam the face, and delay that by over 100 K.", "r²SCAN+rVV10": 348.0}, {"member": "Ru(10-15)", "note": "No temperature can be given in rev-vdW-DF2, r²SCAN+rVV10, optB88-vdW and RPBE. At 250 °C in RPBE the deposit rises in step with the precursor's dose, though the precursor alone deposits almost nothing. That run has only the shared steps, and may crowd the precursor's own O, N or Si differently, so either result may be false. In the model all sites are alike, and each fragment and top has the best place that was found, so on this face every site can act as the step's edge, and the terraces have no paths of their own. As the precursor lands, a ligand already lets go of much of its hold on the metal, so its binding includes that, and its first barriers aren't those of the whole molecule. Whether a search finds such a form is partly chance, and can make similar precursors' binding differ by over 2 eV. The precursor's carbon has no sink in the model's main runs, so any that stays shuts the face, and limits the growth by assumption. A lack of deposition by the precursor alone, or a window's upper end, is therefore no sign that it's stable. In the other limit, if its carbon can also become graphite with no barrier, which may be too easy, the precursor alone first goes on depositing at 300 °C in rev-vdW-DF2. Only bare C atoms and chains become graphite, so any other fragments can jam the face, and delay that by over 100 K."}]}, {"quantity": "the lowest temperature at which one dose of the precursor by itself leaves a C atom a nm² in broken ligands, in K", "methods_and_checks": ["Our own mean-field simulations of thermal ALD on one face of the film, every 25 °C from 50 to 650 °C, with rate constants from plane-wave DFT: rev-vdW-DF2's structures and vibrations, and each functional's single points. Doses are 10 Pa of the precursor for 2 s and 100 Pa of each co-reactant for 10 s. optB88-vdW is close kin to rev-vdW-DF2, and RPBE has no dispersion, which can give a molecule a false barrier to landing. The model has only the film's own surface and buries free carbon only where a quantity says so, so it can miss the decomposition that ends a real window. It assumes that by-products never return, so that an uphill cycle can run, that a dose of Si or B limits itself, and that just one layer of a compound film can react in a cycle, and mixes freely. It also assumes that H and a co-reactant's own species don't crowd the precursor's, though in DFT's layers they do. Many windows rest on that, so a note gives rev-vdW-DF2's value with shared crowding where it differs. Each cycle has its own list of steps, whose choice can change a carbon-bearing precursor's growth hundreds of times, and decide whether there is any. A full layer can jam, since a step's products need their whole size in it, which can give a false lack of growth. Growth can be very sensitive to those sizes: making one residue 7% smaller cut one cycle's a hundredfold, and giving fragments that differ only in H their own sizes, in place of one, moved some onsets by over 200 K, in several functionals alike. Growth counts as the film's where it's near its composition, the precursor doesn't go on depositing with its residues, and no one foreign solid stays favoured, with over one atom a nm² of its foreign elements on the face, through all the doses (in unlimited growth, the precursor's) of the last cycle, or of most of the last ones where they swing. One usually is after some dose, so a real film may be impure. Growth doesn't count as self-limited where a longer dose of the precursor, or of a co-reactant with Al or Zn, was found to raise the deposit steeply, to several layers. All four functionals put every checked deposition from a halide, a carbonyl or RuO4 too far uphill, by about half of its enthalpy's mean size, so a lack of growth, or etching, may be false even where they agree. This model missed our pass mark against published processes (70% of each outcome right, and temperatures within 50 K, better than guessing their median and 75% in order). So did an earlier version, whose cases guided its changes. It ran at its own doses, on flat faces, and is fitted to no case, but wasn't built blind to any. Growth counted, self-limited or not, at any temperature that the paper tried, unless one foreign solid stayed favoured. The figures are rev-vdW-DF2's. Its new cases are too few for a pass. Of 6 processes that grew the metal, it grew it in 3, but all of those are just old cases with one more dose. In 6 that grew an oxide or a nitride, it grew no metal, but nothing else either. For 7 precursors, its temperatures of decomposition were a mean 219 K from the published ones (42% of the absolute temperature; +162 K with its sign), or 120 K (23%; +40 K) if their carbon can become graphite, against 85 K for guessing their median. Many of the published ones are only upper bounds, and one is disputed. On the old cases, which are no test of the changes, it grew the metal in 19 of the 24 that did (RPBE in 4, and rev-vdW-DF2 in 2 if every adsorbate crowds every other), and wrongly in 3 of the 11 that didn't. It was off by 78 K (16%; +58 K) in 18 lowest reported temperatures of growth, against 47 K for guessing, and by 267 K (50%; +255 K) in 8 of decomposition, or 126 K (24%; +37 K) with graphite, against 86 K. Temperatures outside 50 to 650 °C count as those ends, and without graphite 9 of the 15 precursors didn't decompose below 650 °C. Most of the processes that grew the metal burn the ligands of Ru, Rh or Ir, and none confirms the model's growth from a chloride, or of a silicide or an aluminide. The model also missed our pass mark on published processes for Co, Cu, Ni, Pt, W and four nitrides, with no silicide or aluminide among them. They were listed beforehand, but the model was then changed after runs on closely related cycles, and a few weren't calculated. In rev-vdW-DF2 it grew the metal in 13 of 15 that did (7 if every adsorbate crowds every other, and 4 in RPBE), though two of those were only a Cu precursor's own decomposition. The count stayed at 13 until more of nitrogen's steps were added, which made it 14, but that came after these results had been seen, so the gain is no test. It grew the metal in just 2 of 12 more that had been set aside as poorer tests. It grew a conducting nitride in 2 of 10 that did, and only from 450 °C. Of 28 that gave an oxide, another nitride or nothing, it wrongly grew the conductor in 11 (4 with that crowding), and nothing in 14. With O₂ or O₃ as the only co-reactant, all 12 processes of Co, Cu, Ni and W really gave oxides, but it gave the metal in 7. It was off by a mean 122 K (23% of the absolute temperature; +89 K with its sign) in 11 lowest reported temperatures of growth, most of all on the nitrides, against 79 K for guessing their median. In 11 temperatures of decomposition, many only bounds and none on Cu or Ni, it was off by 264 K (51%; +264 K), or 135 K (26%; +84 K) with graphite, against 66 K. Those figures count as 650 °C the 2 that didn't grow below that, and the 7 that didn't decompose (1 with graphite)."], "members": [{"member": "Ru(0001)", "note": "None up to 923 K in RPBE. Perhaps lower in rev-vdW-DF2, r²SCAN+rVV10 and optB88-vdW. The precursor's carbon has no sink in the model's main runs, so any that stays shuts the face, and limits the growth by assumption. A lack of deposition by the precursor alone, or a window's upper end, is therefore no sign that it's stable. In the other limit, if its carbon can also become graphite with no barrier, which may be too easy, the precursor alone first goes on depositing at 50 °C in rev-vdW-DF2. Only bare C atoms and chains become graphite, so any other fragments can jam the face, and delay that by over 100 K."}, {"member": "Ru(10-11)", "note": "None up to 923 K in RPBE. Perhaps lower in rev-vdW-DF2, r²SCAN+rVV10 and optB88-vdW. The precursor's carbon has no sink in the model's main runs, so any that stays shuts the face, and limits the growth by assumption. A lack of deposition by the precursor alone, or a window's upper end, is therefore no sign that it's stable. In the other limit, if its carbon can also become graphite with no barrier, which may be too easy, the precursor alone first goes on depositing at 325 °C in rev-vdW-DF2. Only bare C atoms and chains become graphite, so any other fragments can jam the face, and delay that by over 100 K."}, {"member": "Ru(10-15)", "note": "Perhaps lower in rev-vdW-DF2, r²SCAN+rVV10 and optB88-vdW. At 250 °C in RPBE the deposit rises in step with the precursor's dose, though the precursor alone deposits almost nothing. That run has only the shared steps, and may crowd the precursor's own O, N or Si differently, so either result may be false. In the model all sites are alike, and each fragment and top has the best place that was found, so on this face every site can act as the step's edge, and the terraces have no paths of their own. As the precursor lands, a ligand already lets go of much of its hold on the metal, so its binding includes that, and its first barriers aren't those of the whole molecule. Whether a search finds such a form is partly chance, and can make similar precursors' binding differ by over 2 eV. The precursor's carbon has no sink in the model's main runs, so any that stays shuts the face, and limits the growth by assumption. A lack of deposition by the precursor alone, or a window's upper end, is therefore no sign that it's stable. In the other limit, if its carbon can also become graphite with no barrier, which may be too easy, the precursor alone first goes on depositing at 300 °C in rev-vdW-DF2. Only bare C atoms and chains become graphite, so any other fragments can jam the face, and delay that by over 100 K.", "RPBE": 373.0}]}, {"quantity": "the lowest temperature at which the precursor by itself goes on depositing if its carbon can also become graphite with no barrier, in K", "methods_and_checks": ["Our own mean-field simulations of thermal ALD on one face of the film, every 25 °C from 50 to 650 °C, with rate constants from plane-wave DFT: rev-vdW-DF2's structures and vibrations, and each functional's single points. Doses are 10 Pa of the precursor for 2 s and 100 Pa of each co-reactant for 10 s. optB88-vdW is close kin to rev-vdW-DF2, and RPBE has no dispersion, which can give a molecule a false barrier to landing. The model has only the film's own surface and buries free carbon only where a quantity says so, so it can miss the decomposition that ends a real window. It assumes that by-products never return, so that an uphill cycle can run, that a dose of Si or B limits itself, and that just one layer of a compound film can react in a cycle, and mixes freely. It also assumes that H and a co-reactant's own species don't crowd the precursor's, though in DFT's layers they do. Many windows rest on that, so a note gives rev-vdW-DF2's value with shared crowding where it differs. Each cycle has its own list of steps, whose choice can change a carbon-bearing precursor's growth hundreds of times, and decide whether there is any. A full layer can jam, since a step's products need their whole size in it, which can give a false lack of growth. Growth can be very sensitive to those sizes: making one residue 7% smaller cut one cycle's a hundredfold, and giving fragments that differ only in H their own sizes, in place of one, moved some onsets by over 200 K, in several functionals alike. Growth counts as the film's where it's near its composition, the precursor doesn't go on depositing with its residues, and no one foreign solid stays favoured, with over one atom a nm² of its foreign elements on the face, through all the doses (in unlimited growth, the precursor's) of the last cycle, or of most of the last ones where they swing. One usually is after some dose, so a real film may be impure. Growth doesn't count as self-limited where a longer dose of the precursor, or of a co-reactant with Al or Zn, was found to raise the deposit steeply, to several layers. All four functionals put every checked deposition from a halide, a carbonyl or RuO4 too far uphill, by about half of its enthalpy's mean size, so a lack of growth, or etching, may be false even where they agree. This model missed our pass mark against published processes (70% of each outcome right, and temperatures within 50 K, better than guessing their median and 75% in order). So did an earlier version, whose cases guided its changes. It ran at its own doses, on flat faces, and is fitted to no case, but wasn't built blind to any. Growth counted, self-limited or not, at any temperature that the paper tried, unless one foreign solid stayed favoured. The figures are rev-vdW-DF2's. Its new cases are too few for a pass. Of 6 processes that grew the metal, it grew it in 3, but all of those are just old cases with one more dose. In 6 that grew an oxide or a nitride, it grew no metal, but nothing else either. For 7 precursors, its temperatures of decomposition were a mean 219 K from the published ones (42% of the absolute temperature; +162 K with its sign), or 120 K (23%; +40 K) if their carbon can become graphite, against 85 K for guessing their median. Many of the published ones are only upper bounds, and one is disputed. On the old cases, which are no test of the changes, it grew the metal in 19 of the 24 that did (RPBE in 4, and rev-vdW-DF2 in 2 if every adsorbate crowds every other), and wrongly in 3 of the 11 that didn't. It was off by 78 K (16%; +58 K) in 18 lowest reported temperatures of growth, against 47 K for guessing, and by 267 K (50%; +255 K) in 8 of decomposition, or 126 K (24%; +37 K) with graphite, against 86 K. Temperatures outside 50 to 650 °C count as those ends, and without graphite 9 of the 15 precursors didn't decompose below 650 °C. Most of the processes that grew the metal burn the ligands of Ru, Rh or Ir, and none confirms the model's growth from a chloride, or of a silicide or an aluminide. The model also missed our pass mark on published processes for Co, Cu, Ni, Pt, W and four nitrides, with no silicide or aluminide among them. They were listed beforehand, but the model was then changed after runs on closely related cycles, and a few weren't calculated. In rev-vdW-DF2 it grew the metal in 13 of 15 that did (7 if every adsorbate crowds every other, and 4 in RPBE), though two of those were only a Cu precursor's own decomposition. The count stayed at 13 until more of nitrogen's steps were added, which made it 14, but that came after these results had been seen, so the gain is no test. It grew the metal in just 2 of 12 more that had been set aside as poorer tests. It grew a conducting nitride in 2 of 10 that did, and only from 450 °C. Of 28 that gave an oxide, another nitride or nothing, it wrongly grew the conductor in 11 (4 with that crowding), and nothing in 14. With O₂ or O₃ as the only co-reactant, all 12 processes of Co, Cu, Ni and W really gave oxides, but it gave the metal in 7. It was off by a mean 122 K (23% of the absolute temperature; +89 K with its sign) in 11 lowest reported temperatures of growth, most of all on the nitrides, against 79 K for guessing their median. In 11 temperatures of decomposition, many only bounds and none on Cu or Ni, it was off by 264 K (51%; +264 K), or 135 K (26%; +84 K) with graphite, against 66 K. Those figures count as 650 °C the 2 that didn't grow below that, and the 7 that didn't decompose (1 with graphite)."], "members": [{"member": "Ru(0001)", "note": "No temperature can be given in RPBE. Perhaps lower in rev-vdW-DF2, r²SCAN+rVV10 and optB88-vdW. The precursor's carbon has no sink in the model's main runs, so any that stays shuts the face, and limits the growth by assumption. A lack of deposition by the precursor alone, or a window's upper end, is therefore no sign that it's stable. In the other limit, if its carbon can also become graphite with no barrier, which may be too easy, the precursor alone first goes on depositing at 50 °C in rev-vdW-DF2. Only bare C atoms and chains become graphite, so any other fragments can jam the face, and delay that by over 100 K."}, {"member": "Ru(10-11)", "note": "No temperature can be given in RPBE. The precursor's carbon has no sink in the model's main runs, so any that stays shuts the face, and limits the growth by assumption. A lack of deposition by the precursor alone, or a window's upper end, is therefore no sign that it's stable. In the other limit, if its carbon can also become graphite with no barrier, which may be too easy, the precursor alone first goes on depositing at 325 °C in rev-vdW-DF2. Only bare C atoms and chains become graphite, so any other fragments can jam the face, and delay that by over 100 K.", "rev-vdW-DF2": 598.0, "r²SCAN+rVV10": 348.0, "optB88-vdW": 573.0}, {"member": "Ru(10-15)", "note": "At 250 °C in RPBE the deposit rises in step with the precursor's dose, though the precursor alone deposits almost nothing. That run has only the shared steps, and may crowd the precursor's own O, N or Si differently, so either result may be false. In the model all sites are alike, and each fragment and top has the best place that was found, so on this face every site can act as the step's edge, and the terraces have no paths of their own. As the precursor lands, a ligand already lets go of much of its hold on the metal, so its binding includes that, and its first barriers aren't those of the whole molecule. Whether a search finds such a form is partly chance, and can make similar precursors' binding differ by over 2 eV. The precursor's carbon has no sink in the model's main runs, so any that stays shuts the face, and limits the growth by assumption. A lack of deposition by the precursor alone, or a window's upper end, is therefore no sign that it's stable. In the other limit, if its carbon can also become graphite with no barrier, which may be too easy, the precursor alone first goes on depositing at 300 °C in rev-vdW-DF2. Only bare C atoms and chains become graphite, so any other fragments can jam the face, and delay that by over 100 K.", "rev-vdW-DF2": 573.0, "r²SCAN+rVV10": 623.0, "optB88-vdW": 573.0, "RPBE": 498.0}]}, {"quantity": "the width of the film's window of self-limited growth up to 400 °C, in K (25 for each temperature in it)", "methods_and_checks": ["Our own mean-field simulations of thermal ALD on one face of the film, every 25 °C from 50 to 650 °C, with rate constants from plane-wave DFT: rev-vdW-DF2's structures and vibrations, and each functional's single points. Doses are 10 Pa of the precursor for 2 s and 100 Pa of each co-reactant for 10 s. optB88-vdW is close kin to rev-vdW-DF2, and RPBE has no dispersion, which can give a molecule a false barrier to landing. The model has only the film's own surface and buries free carbon only where a quantity says so, so it can miss the decomposition that ends a real window. It assumes that by-products never return, so that an uphill cycle can run, that a dose of Si or B limits itself, and that just one layer of a compound film can react in a cycle, and mixes freely. It also assumes that H and a co-reactant's own species don't crowd the precursor's, though in DFT's layers they do. Many windows rest on that, so a note gives rev-vdW-DF2's value with shared crowding where it differs. Each cycle has its own list of steps, whose choice can change a carbon-bearing precursor's growth hundreds of times, and decide whether there is any. A full layer can jam, since a step's products need their whole size in it, which can give a false lack of growth. Growth can be very sensitive to those sizes: making one residue 7% smaller cut one cycle's a hundredfold, and giving fragments that differ only in H their own sizes, in place of one, moved some onsets by over 200 K, in several functionals alike. Growth counts as the film's where it's near its composition, the precursor doesn't go on depositing with its residues, and no one foreign solid stays favoured, with over one atom a nm² of its foreign elements on the face, through all the doses (in unlimited growth, the precursor's) of the last cycle, or of most of the last ones where they swing. One usually is after some dose, so a real film may be impure. Growth doesn't count as self-limited where a longer dose of the precursor, or of a co-reactant with Al or Zn, was found to raise the deposit steeply, to several layers. All four functionals put every checked deposition from a halide, a carbonyl or RuO4 too far uphill, by about half of its enthalpy's mean size, so a lack of growth, or etching, may be false even where they agree. This model missed our pass mark against published processes (70% of each outcome right, and temperatures within 50 K, better than guessing their median and 75% in order). So did an earlier version, whose cases guided its changes. It ran at its own doses, on flat faces, and is fitted to no case, but wasn't built blind to any. Growth counted, self-limited or not, at any temperature that the paper tried, unless one foreign solid stayed favoured. The figures are rev-vdW-DF2's. Its new cases are too few for a pass. Of 6 processes that grew the metal, it grew it in 3, but all of those are just old cases with one more dose. In 6 that grew an oxide or a nitride, it grew no metal, but nothing else either. For 7 precursors, its temperatures of decomposition were a mean 219 K from the published ones (42% of the absolute temperature; +162 K with its sign), or 120 K (23%; +40 K) if their carbon can become graphite, against 85 K for guessing their median. Many of the published ones are only upper bounds, and one is disputed. On the old cases, which are no test of the changes, it grew the metal in 19 of the 24 that did (RPBE in 4, and rev-vdW-DF2 in 2 if every adsorbate crowds every other), and wrongly in 3 of the 11 that didn't. It was off by 78 K (16%; +58 K) in 18 lowest reported temperatures of growth, against 47 K for guessing, and by 267 K (50%; +255 K) in 8 of decomposition, or 126 K (24%; +37 K) with graphite, against 86 K. Temperatures outside 50 to 650 °C count as those ends, and without graphite 9 of the 15 precursors didn't decompose below 650 °C. Most of the processes that grew the metal burn the ligands of Ru, Rh or Ir, and none confirms the model's growth from a chloride, or of a silicide or an aluminide. The model also missed our pass mark on published processes for Co, Cu, Ni, Pt, W and four nitrides, with no silicide or aluminide among them. They were listed beforehand, but the model was then changed after runs on closely related cycles, and a few weren't calculated. In rev-vdW-DF2 it grew the metal in 13 of 15 that did (7 if every adsorbate crowds every other, and 4 in RPBE), though two of those were only a Cu precursor's own decomposition. The count stayed at 13 until more of nitrogen's steps were added, which made it 14, but that came after these results had been seen, so the gain is no test. It grew the metal in just 2 of 12 more that had been set aside as poorer tests. It grew a conducting nitride in 2 of 10 that did, and only from 450 °C. Of 28 that gave an oxide, another nitride or nothing, it wrongly grew the conductor in 11 (4 with that crowding), and nothing in 14. With O₂ or O₃ as the only co-reactant, all 12 processes of Co, Cu, Ni and W really gave oxides, but it gave the metal in 7. It was off by a mean 122 K (23% of the absolute temperature; +89 K with its sign) in 11 lowest reported temperatures of growth, most of all on the nitrides, against 79 K for guessing their median. In 11 temperatures of decomposition, many only bounds and none on Cu or Ni, it was off by 264 K (51%; +264 K), or 135 K (26%; +84 K) with graphite, against 66 K. Those figures count as 650 °C the 2 that didn't grow below that, and the 7 that didn't decompose (1 with graphite)."], "members": [{"member": "Ru(0001)", "note": "With shared crowding, 0 K. The precursor's own deposition leaves 0 K of rev-vdW-DF2's window if its carbon can also become graphite with no barrier. At 400 °C rev-vdW-DF2 favours solid C after Ru(C6H6)(chd), by 0.75 eV an atom. The model keeps such atoms on top, for another dose to remove, so a real film may be less pure, or that solid. The precursor's carbon has no sink in the model's main runs, so any that stays shuts the face, and limits the growth by assumption. A lack of deposition by the precursor alone, or a window's upper end, is therefore no sign that it's stable. In the other limit, if its carbon can also become graphite with no barrier, which may be too easy, the precursor alone first goes on depositing at 50 °C in rev-vdW-DF2. Only bare C atoms and chains become graphite, so any other fragments can jam the face, and delay that by over 100 K. Growth counts as self-limited at 125 and 325 to 650 °C in rev-vdW-DF2; 325 to 650 °C in r²SCAN+rVV10, though it's unlimited at a lower temperature. Only thresholds tell the two apart, so it may still rise in step with the dose. ", "rev-vdW-DF2": 25.0, "r²SCAN+rVV10": 0.0, "optB88-vdW": 25.0, "RPBE": 0.0}, {"member": "Ru(10-11)", "note": "With shared crowding, 25 K. The precursor's own deposition leaves 0 K of rev-vdW-DF2's window if its carbon can also become graphite with no barrier. At 375 °C rev-vdW-DF2 favours solid C after Ru(C6H6)(chd), by 0.52 eV an atom. The model keeps such atoms on top, for another dose to remove, so a real film may be less pure, or that solid. The precursor's carbon has no sink in the model's main runs, so any that stays shuts the face, and limits the growth by assumption. A lack of deposition by the precursor alone, or a window's upper end, is therefore no sign that it's stable. In the other limit, if its carbon can also become graphite with no barrier, which may be too easy, the precursor alone first goes on depositing at 325 °C in rev-vdW-DF2. Only bare C atoms and chains become graphite, so any other fragments can jam the face, and delay that by over 100 K. ", "rev-vdW-DF2": 100.0, "r²SCAN+rVV10": 25.0, "optB88-vdW": 75.0, "RPBE": 0.0}, {"member": "Ru(10-15)", "note": "With shared crowding, 75 K. At 300 °C rev-vdW-DF2 favours solid C after Ru(C6H6)(chd), by 0.41 eV an atom. The model keeps such atoms on top, for another dose to remove, so a real film may be less pure, or that solid. At 250 °C in RPBE the deposit rises in step with the precursor's dose, though the precursor alone deposits almost nothing. That run has only the shared steps, and may crowd the precursor's own O, N or Si differently, so either result may be false. In the model all sites are alike, and each fragment and top has the best place that was found, so on this face every site can act as the step's edge, and the terraces have no paths of their own. As the precursor lands, a ligand already lets go of much of its hold on the metal, so its binding includes that, and its first barriers aren't those of the whole molecule. Whether a search finds such a form is partly chance, and can make similar precursors' binding differ by over 2 eV. The precursor's carbon has no sink in the model's main runs, so any that stays shuts the face, and limits the growth by assumption. A lack of deposition by the precursor alone, or a window's upper end, is therefore no sign that it's stable. In the other limit, if its carbon can also become graphite with no barrier, which may be too easy, the precursor alone first goes on depositing at 300 °C in rev-vdW-DF2. Only bare C atoms and chains become graphite, so any other fragments can jam the face, and delay that by over 100 K. Growth counts as self-limited at 475 to 650 °C in rev-vdW-DF2; 500 to 650 °C in r²SCAN+rVV10; 425 to 650 °C in optB88-vdW; 650 °C in RPBE, though it's unlimited at a lower temperature. Only thresholds tell the two apart, so it may still rise in step with the dose. Growth counts as self-limited at 300 °C in RPBE, but may not be saturated, since at up to 100 K less the deposit rises steeply with a longer dose. At 275 °C in rev-vdW-DF2; 275 °C in optB88-vdW the cycles don't settle, but swing, and their mean is given. Such swings need the model's uniform layer, and may not be real.", "rev-vdW-DF2": 25.0, "r²SCAN+rVV10": 75.0, "optB88-vdW": 75.0, "RPBE": 150.0}], "agreement": {"margin": 25.0, "all methods but RPBE": {"on_each_member's_sign": {"agree": 0, "disagree": 0, "too_close_to_tell": 3}, "on_each_pair's_order": {"agree": 0, "disagree": 1, "too_close_to_tell": 2}}, "all methods": {"on_each_member's_sign": {"agree": 0, "disagree": 0, "too_close_to_tell": 3}, "on_each_pair's_order": {"agree": 0, "disagree": 1, "too_close_to_tell": 2}}, "r²SCAN+rVV10 against rev-vdW-DF2": {"on_each_member's_sign": {"agree": 0, "disagree": 0, "too_close_to_tell": 3}, "on_each_pair's_order": {"agree": 0, "disagree": 1, "too_close_to_tell": 2}, "mean_difference": -16.7, "mean_absolute_difference_as_percent_of_the_mean_size": 100.0, "mean_absolute_difference_in_changes_between_members_as_percent_of_their_mean_size": 166.7}, "optB88-vdW against rev-vdW-DF2": {"on_each_member's_sign": {"agree": 1, "disagree": 0, "too_close_to_tell": 2}, "on_each_pair's_order": {"agree": 1, "disagree": 0, "too_close_to_tell": 2}, "mean_difference": 8.33, "mean_absolute_difference_as_percent_of_the_mean_size": 50.0, "mean_absolute_difference_in_changes_between_members_as_percent_of_their_mean_size": 100.0}, "RPBE against rev-vdW-DF2": {"on_each_member's_sign": {"agree": 0, "disagree": 0, "too_close_to_tell": 3}, "on_each_pair's_order": {"agree": 0, "disagree": 1, "too_close_to_tell": 2}, "mean_difference": 0.0, "mean_absolute_difference_as_percent_of_the_mean_size": 166.7, "mean_absolute_difference_in_changes_between_members_as_percent_of_their_mean_size": 300.0}}}]}